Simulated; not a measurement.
{"series": "Local modes of an interstitial O paired with another defect, in monoclinic ZrO₂", "what_changes": "the partner, with the pair's charge", "about": "These values are gathered from the members' own records, and the series may have further members that aren't given here. A pair of members is compared in the methods that have both. The methods disagree on it if two put it in opposite orders, each by more than any stated margin, and it's otherwise too close to tell if one is within that margin. Signs are counted likewise. A percentage is null where the mean size is within the margin. Agreement between methods doesn't show that they're right.", "quantities": [{"quantity": "the harmonic wavenumber of the highest local vibrational mode of the defect's light atoms and their neighbours, in cm⁻¹", "methods_and_checks": ["Plane-wave PAW DFT in VASP, by finite displacements, in cells of 64 to 224 sites. Each method relaxes the defect itself, on one fixed lattice. A mode counts as local only outside the host's phonon bands, so a defect with none may still vibrate faster than one whose mode lies in a gap between them. Another method's value is for the mode that is highest in r²SCAN, though it may not be that method's own highest. It's r²SCAN's value times their ratio, which may be from a smaller cell or fewer k-points. A small v is a vacancy. For modes of heavier atoms, r²SCAN passed a check against 45 measured lines in semiconductors, with none in an oxide. It found no mode for one. Its harmonic values of the rest were 2.0% off on average and 9% at worst, and its changes between defects in one host were 8% off, with the right sign in 269 of the 270 that were over 3%. HSE06 was about 2% off, and PBEsol and RPBE 3 to 4% too low."], "members": [{"member": "O_i–O_i(+1)", "note": "In r²SCAN it lies 17% above the host's phonon bands. The light atom with the largest share is O (42%), which is nearest to O at 1.39 Å and Zr at 2.22 Å.", "r²SCAN": 946.0, "HSE06": 1076.0, "PBEsol": 933.0, "RPBE": 901.0}, {"member": "O_i–O_i(+2)", "note": "In r²SCAN it lies 11% above the host's phonon bands. The light atom with the largest share is O (50%), which is nearest to O at 1.48 Å and Zr at 2.17 Å.", "r²SCAN": 896.0, "HSE06": 982.0, "PBEsol": 887.0, "RPBE": 860.0}, {"member": "O_i–O_i(-2)", "note": "In r²SCAN it lies 16% above the host's phonon bands. The light atom with the largest share is O (50%), which is nearest to O at 1.44 Å and Zr at 2.09 Å.", "r²SCAN": 938.0, "HSE06": 1034.0, "PBEsol": 914.0, "RPBE": 897.0}, {"member": "Si_Zr–O_i(+1)", "note": "In r²SCAN it lies 33% above the host's phonon bands. The light atom with the largest share is O (50%), which is nearest to O at 1.35 Å and Si at 1.83 Å.", "r²SCAN": 1068.0, "HSE06": 1246.0, "PBEsol": 1040.0, "RPBE": 1012.0}, {"member": "Si_Zr–O_i(0)", "note": "In r²SCAN it lies 19% above the host's phonon bands. The light atom with the largest share is O (53%), which is nearest to O at 1.45 Å and Si at 1.76 Å. Its form may be metastable in r²SCAN.", "r²SCAN": 960.0, "HSE06": 1053.0, "PBEsol": 943.0, "RPBE": 919.0}, {"member": "Cl_O–O_i(+1)", "note": "In r²SCAN it lies 11% above the host's phonon bands. The light atom with the largest share is O (49%), which is nearest to O at 1.48 Å and Zr at 2.14 Å.", "r²SCAN": 894.0, "HSE06": 981.0, "PBEsol": 881.0, "RPBE": 854.0}, {"member": "Ti_Zr–O_i(+1)", "note": "In r²SCAN it lies 22% above the host's phonon bands. The light atom with the largest share is O (46%), which is nearest to O at 1.38 Å and Zr at 2.19 Å.", "r²SCAN": 987.0, "HSE06": 1138.0, "PBEsol": 979.0, "RPBE": 941.0}, {"member": "Ti_Zr–O_i(+2)", "note": "In r²SCAN it lies 7% above the host's phonon bands. The light atom with the largest share is O (49%), which is nearest to O at 1.45 Å and O at 1.48 Å.", "r²SCAN": 859.0, "HSE06": 957.0, "PBEsol": 841.0, "RPBE": 812.0}, {"member": "Ti_Zr–O_i(0)", "note": "In r²SCAN it lies 11% above the host's phonon bands. The light atom with the largest share is O (50%), which is nearest to O at 1.47 Å and Zr at 2.12 Å. Its form may be metastable in r²SCAN.", "r²SCAN": 899.0, "HSE06": 985.0, "PBEsol": 892.0, "RPBE": 863.0}, {"member": "Ge_Zr–O_i(+1)", "note": "In r²SCAN it lies 36% above the host's phonon bands. The light atom with the largest share is O (51%), which is nearest to O at 1.34 Å and Zr at 2.21 Å.", "r²SCAN": 1097.0, "PBEsol": 1059.0, "RPBE": 1031.0}, {"member": "Ge_Zr–O_i(+2)", "note": "In r²SCAN it lies 10% above the host's phonon bands. The light atom with the largest share is O (47%), which is nearest to O at 1.47 Å and Zr at 2.20 Å.", "r²SCAN": 885.0, "HSE06": 978.0, "PBEsol": 876.0, "RPBE": 842.0}, {"member": "Ge_Zr–O_i(0)", "note": "In r²SCAN it lies 20% above the host's phonon bands. The light atom with the largest share is O (44%), which is nearest to O at 1.43 Å and Ge at 1.91 Å. Its form may be metastable in r²SCAN.", "r²SCAN": 970.0, "HSE06": 1080.0, "PBEsol": 934.0, "RPBE": 915.0}, {"member": "Hf_Zr–O_i(+2)", "note": "In r²SCAN it lies 4% above the host's phonon bands, but so near them that the longest longitudinal optical waves, which the cell lacks, may reach it. The light atom with the largest share is O (50%), which is nearest to O at 1.46 Å and O at 1.50 Å.", "r²SCAN": 839.0, "HSE06": 954.0, "PBEsol": 821.0, "RPBE": 790.0}], "agreement": {"margin": 10.0, "all methods": {"on_each_member's_sign": {"agree": 13, "disagree": 0}, "on_each_pair's_order": {"agree": 67, "disagree": 1, "too_close_to_tell": 10}}, "PBEsol against r²SCAN": {"on_each_member's_sign": {"agree": 13, "disagree": 0}, "on_each_pair's_order": {"agree": 70, "disagree": 0, "too_close_to_tell": 8}, "mean_difference": -18.3, "mean_absolute_difference_as_percent_of_the_mean_size": 1.9, "mean_absolute_difference_in_changes_between_members_as_percent_of_their_mean_size": 13.6}, "RPBE against r²SCAN": {"on_each_member's_sign": {"agree": 13, "disagree": 0}, "on_each_pair's_order": {"agree": 72, "disagree": 0, "too_close_to_tell": 6}, "mean_difference": -46.2, "mean_absolute_difference_as_percent_of_the_mean_size": 4.9, "mean_absolute_difference_in_changes_between_members_as_percent_of_their_mean_size": 11.1}, "HSE06 against r²SCAN": {"on_each_member's_sign": {"agree": 12, "disagree": 0}, "on_each_pair's_order": {"agree": 55, "disagree": 1, "too_close_to_tell": 10}, "mean_difference": 110.0, "mean_absolute_difference_as_percent_of_the_mean_size": 11.9, "mean_absolute_difference_in_changes_between_members_as_percent_of_their_mean_size": 43.1}}}]}